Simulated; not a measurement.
{"formula": "Ca2Pd3As3", "space_group": "Immm", "property": "Bader charges", "method": {"name": "r²SCAN, with Bader's analysis of the density", "program": "our DFT code", "known_error": "In our tests on over 100 crystals, our DFT code's and VASP's mean charges of an element differed by 0.01 e in the median, and by about 0.3 e at most, in perchlorates, where our DFT code's match a calculation with all the electrons."}, "notes": ["Sites are numbered by element in the order of the structure's list, and are given only where an element's atoms differ by 0.05 e or more.", "A Bader charge is not an oxidation state: in a salt it's usually smaller, and in an alloy it also counts how the atoms share the space.", "Our own script averages the atoms' charges, and gives any maximum of the density on a bond between two like atoms of a non-metal or metalloid to those atoms.", "Electrons between the atoms, as in an electride, count as an atom's unless the density has a maximum there."], "structure": {"cell": {"a": 4.142, "b": 4.282, "c": 35.629}, "sites": [["Ca", "4i", 0, 0, 0.1765], ["Ca", "4j", 0.5, 0, 0.4295], ["Pd", "2a", 0, 0, 0], ["Pd", "2c", 0.5, 0.5, 0], ["Pd", "4j", 0.5, 0, 0.11], ["Pd", "4j", 0.5, 0, 0.2474], ["As", "4i", 0, 0, 0.2891], ["As", "4i", 0, 0, 0.3585], ["As", "4j", 0.5, 0, 0.0417]], "relaxed_in": "r²SCAN", "starting_structure": "a guess, made by putting other elements into another crystal's structure, and relaxing or resizing it with learned potentials"}, "values": {"mean_charges_e": {"Ca": 1.46, "Pd": -0.43, "As": -0.54}, "charges_of_unlike_sites_e": {"Pd1": -0.28, "Pd2": -0.3, "Pd3": -0.69, "Pd4": -0.31, "As1": -0.38, "As2": -0.73, "As3": -0.51}, "mean_basin_volumes_Å3": {"Ca": 13.9, "Pd": 20.9, "As": 22.5}}, "ground_state": {"method": "r²SCAN", "program": "our DFT code", "energy_above_hull_meV_per_atom": 0, "magnetic_order": "none"}, "run_times": {"this_property": ["Our DFT code, r²SCAN single point with Bader charges (16 atoms, 288 k-points): 26 s on 16 vCPUs (AMD EPYC)."]}}